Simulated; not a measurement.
{"material": "C2/c Nb₂O₅(001) on Pnma SrH₂(001)", "family": "junctions of semiconductors and insulators", "design": {"substrate": "SrH2", "film": "Nb2O5", "fit": 1}, "method": "One abrupt interface between two stoichiometric slabs in vacuum, at 0 K, with the film strained to the substrate. Indices are on the axes of each space group's standard setting. Each crystal was relaxed beforehand in r²SCAN+rVV10 in VASP. The learned potential PET-MAD ranked its faces and endings, and with D3 chose the arrangement, and but for magnetic metals and some other magnets set the film's thinning and inner displacements and each slab's far face, which DFT holds as they are. r²SCAN+rVV10 in our DFT code (PAW, 480 eV, dipole correction) relaxed up to 6 Å on each side of the interface, and the same atoms of each slab alone, for up to three pairs of endings. The values are those of the pair with the highest work of separation less the cost of its two cuts, which is the potential's less what the bare slabs gain in DFT. Band edges are those of the unstrained bulk crystals in HSE06, plus any spin–orbit shift from r²SCAN in VASP, lined up by the atoms' potentials in each slab's middle, and followed to the interface along any field there.", "check_against_measurements": {"summary": "The valence offsets were compared with published measurements on 103 pairs, whatever face was measured, and the conduction offsets on 40, many of them derived from measured gaps. They were 0.91 and 0.93 eV off (root mean square). Half of the valence offsets were within 0.38 eV, but 19 missed by over 1 eV, and the worst by 3.9 eV. Sorted afterwards, those with a face that is said to be made neutral by a partly filled plane, or with a warning of a field, did no better than predicting no change, and those with a gap of over 6 eV were about 1.2 eV off. The work and the dipole are unchecked. About a fifth of the library was added after this comparison: most of its magnets, ordered alloys and semimetals, every crystal of over 24 atoms, and those with Pr, Nd or a noble gas.", "properties": {"valence offset": {"bar": "missed, with a mean error in a change of 0.92 eV, against a bar of 0.35 and 1.76 for predicting no change", "least_change_taken_as_resolved": "0.95 eV"}, "conduction offset": {"bar": "missed, with a mean error in a change of 0.70 eV, against a bar of 0.35 and 1.42 for predicting no change", "least_change_taken_as_resolved": "0.95 eV"}}}, "known_limit": "Our DFT code often warns that a k-mesh, which is shifted off Γ, lacks the crystal's symmetry. For 107 bulk crystals with that warning, the HSE06 gaps were within 0.1 eV of VASP's. Its effect on the slabs is untested.", "warnings": ["Nothing tests how far the two crystals would react in time, or whether this interface could be grown. Other faces, endings or oxygen contents can give very different values."], "caution": "Some of these results are doubtful; see the notes after them.", "substrate": {"formula": "SrH2", "space_group": "Pnma", "lattice_lengths_A": [6.319, 3.831, 7.287], "face": "(001)", "cells_in_the_ending": 1, "outer_planes_before_relaxing": "H, Sr at 0.5 Å, H at 0.8 Å, H at 1.8 Å", "on_the_relaxed_bare_face": "each element's outermost atom lies at a depth of 0.0 Å for H and 0.4 Å for Sr", "hse06_gap_eV": 4.21, "r2scan_rvv10_gap_without_spin_orbit_coupling_eV": 3.66, "spin_orbit_coupling_included": true, "bare_ionisation_energy_eV": 5.0, "bare_electron_affinity_eV": 0.79}, "film": {"formula": "Nb2O5", "space_group": "C2/c", "lattice_lengths_A": [12.77, 4.868, 5.545], "face": "(001)", "cells_in_the_ending": 1, "outer_planes_before_relaxing": "O, O at 0.9 Å, Nb₂O at 1.5 Å, O at 2.2 Å", "on_the_relaxed_bare_face": "each element's outermost atom lies at a depth of 0.0 Å for O and 1.4 Å for Nb", "note": "The lattice lengths are the unstrained crystal's, and the bare levels the strained film's.", "hse06_gap_eV": 4.11, "r2scan_rvv10_gap_without_spin_orbit_coupling_eV": 3.09, "spin_orbit_coupling_included": true, "bare_ionisation_energy_eV": 9.05, "bare_electron_affinity_eV": 4.94}, "fit": "3 cells of Nb₂O₅(001) on 4 of SrH₂(001), with [1-30] along [1-20], in 96.8 Å² and 267 atoms; the film is strained by +4.9% and −1.0% in the plane and −1.6% along its normal", "values": {"valence_offset_eV": -2.14, "conduction_offset_eV": -2.24, "work_of_separation_J_per_m2": 1.01, "shortest_distance_across_A": 1.84, "interface_dipole_eV": 1.91, "alignment": "staggered (type II), with the lower conduction edge in Nb₂O₅ and the higher valence edge in SrH₂"}, "standard_errors": {}, "definitions": {"valence_offset_eV": "The film's valence edge less the substrate's.", "conduction_offset_eV": "The film's conduction edge less the substrate's.", "work_of_separation_J_per_m2": "The energy to part the interface into two relaxed slabs, with the film still strained.", "shortest_distance_across_A": "The shortest distance between an atom of the substrate and one of the film.", "interface_dipole_eV": "How far joining raises the film's levels against the substrate's, from where a common vacuum level puts them."}, "search": ["the learned potential PET-MAD, with D3's dispersion, relaxed 32 placings, and has a work of separation of 1.17 J/m² for this one", "SrH₂ ends, before relaxing and in one cell of its face, in H, Sr at 0.5 Å, H at 0.8 Å, H at 1.8 Å", "Nb₂O₅ ends, before relaxing and in one cell of its face, in O, O at 0.9 Å, Nb₂O at 1.5 Å, O at 2.2 Å"], "other_endings": [], "bonding": "shortest distance across 1.84 Å (Nb–H, the film's atom first); contacts within 1.17 times their covalent radii and 0.7 Å of both atoms' shortest: Nb–H 3.1 per nm² at 1.84–1.94 Å, O–Sr 8.3 per nm² at 2.35–3.00 Å", "structure": {"cell_A": [[7.663, 6.319, 0.0], [-7.663, 6.319, 0.0], [0.0, 0.0, 50.4]], "symbols": "H Sr H H Sr H H Sr H H Sr H H Sr H H Sr H H Sr H H Sr H H Sr H H Sr H H Sr H H Sr H H Sr H H Sr H H Sr H H Sr H H Sr H H Sr H H Sr H H Sr H H Sr H H Sr H H Sr H H Sr H H Sr H H Sr H H Sr H H Sr H H Sr H H Sr H H Sr H H Sr H H Sr H H Sr H H Sr H H Sr H H Sr H H Sr H H Sr H H Sr H O O Nb O Nb O O O O Nb O Nb O O O O Nb O Nb O O O O Nb O Nb O O O O Nb O Nb O O O O Nb O Nb O O O O Nb O Nb O O O O Nb O Nb O O O O Nb O Nb O O O O Nb O Nb O O O O Nb O Nb O O O O Nb O Nb O O O O Nb O Nb O O O O Nb O Nb O O O O Nb O Nb O O O O Nb O Nb O O O O Nb O Nb O O O O Nb O Nb O O O O Nb O Nb O O O O Nb O Nb O O O O Nb O Nb O O", "substrate_atoms": 120, "positions_from_the_learned_potential_A": [[-2.87, 6.11, 6.7], [-0.96, 11.07, 7.09], [-0.96, 8.66, 7.15], [4.79, 4.01, 8.33], [-2.87, 7.93, 8.49], [6.7, 6.15, 9.11], [-0.96, 9.32, 10.12], [4.79, 4.8, 10.59], [-2.87, 7.24, 10.86], [-0.96, 11.72, 11.89], [-0.96, 7.83, 12.19], [-2.87, 9.65, 12.67], [-2.87, 6.49, 13.71], [-0.96, 10.99, 14.19], [-0.96, 8.56, 14.49], [4.79, 4.08, 15.53], [-2.87, 7.97, 15.83], [6.7, 6.15, 16.31], [-0.96, 9.31, 17.36], [4.79, 4.81, 17.84], [-2.87, 7.24, 18.14], [-0.97, 11.71, 19.1], [-0.94, 7.82, 19.51], [-2.81, 9.59, 19.85], [-2.82, 6.58, 20.98], [-1.02, 10.97, 21.42], [-0.85, 8.55, 21.84], [4.73, 4.04, 22.63], [-2.84, 8.09, 23.22], [6.02, 6.34, 24.25], [-6.7, 6.11, 6.7], [2.88, 4.75, 7.09], [-4.79, 8.66, 7.15], [0.96, 4.01, 8.33], [0.96, 1.61, 8.49], [2.87, 6.15, 9.11], [2.87, 3.0, 10.12], [0.96, 4.8, 10.59], [0.96, 0.93, 10.86], [2.87, 5.4, 11.89], [-4.79, 7.83, 12.19], [0.96, 3.33, 12.67], [-6.7, 6.49, 13.71], [2.87, 4.67, 14.19], [-4.79, 8.56, 14.49], [0.96, 4.08, 15.53], [0.96, 1.65, 15.83], [2.87, 6.15, 16.31], [2.87, 2.99, 17.36], [0.96, 4.81, 17.84], [0.96, 0.92, 18.14], [2.87, 5.34, 19.2], [-4.79, 7.89, 19.5], [0.89, 3.28, 19.79], [-6.74, 6.52, 20.84], [2.72, 4.73, 21.7], [-4.85, 8.35, 21.89], [0.79, 3.79, 22.54], [0.8, 1.45, 23.19], [2.83, 6.69, 23.0], [0.97, 6.11, 6.7], [-4.79, 4.75, 7.09], [2.87, 8.66, 7.15], [0.96, 10.33, 8.33], [0.96, 7.93, 8.49], [-4.79, 6.15, 9.11], [2.87, 9.32, 10.12], [0.96, 11.12, 10.59], [0.96, 7.24, 10.86], [-4.79, 5.4, 11.89], [2.87, 7.83, 12.19], [0.96, 9.65, 12.67], [0.96, 6.49, 13.71], [-4.79, 4.67, 14.19], [2.87, 8.56, 14.49], [0.96, 10.4, 15.53], [0.96, 7.97, 15.83], [-4.79, 6.15, 16.31], [2.87, 9.31, 17.36], [0.96, 11.12, 17.84], [0.96, 7.24, 18.14], [-4.77, 5.43, 19.16], [2.84, 7.82, 19.53], [0.87, 9.67, 19.86], [0.87, 6.44, 20.79], [-4.72, 4.88, 21.53], [2.83, 8.9, 21.64], [0.94, 10.99, 22.83], [1.16, 8.46, 23.4], [-4.59, 6.47, 24.3], [4.8, 6.11, 6.7], [-0.96, 4.75, 7.09], [-0.96, 2.34, 7.15], [-2.87, 4.01, 8.33], [4.79, 7.93, 8.49], [-0.96, 6.15, 9.11], [-0.96, 3.0, 10.12], [-2.87, 4.8, 10.59], [4.79, 7.24, 10.86], [-0.96, 5.4, 11.89], [-0.96, 1.51, 12.19], [-2.87, 3.33, 12.67], [4.79, 6.49, 13.71], [-0.96, 4.67, 14.19], [-0.96, 2.24, 14.49], [-2.87, 4.08, 15.53], [4.79, 7.97, 15.83], [-0.96, 6.15, 16.31], [-0.96, 2.99, 17.36], [-2.87, 4.81, 17.84], [4.79, 7.24, 18.14], [-0.98, 5.41, 19.06], [-0.95, 1.48, 19.44], [-2.78, 3.3, 19.86], [4.85, 6.53, 20.85], [-0.9, 4.61, 21.31], [-0.95, 2.11, 21.72], [-2.72, 4.25, 22.63], [4.73, 8.08, 22.91], [0.45, 6.44, 24.48], [1.62, 10.94, 43.7], [-0.84, 11.94, 42.7], [0.71, 10.67, 42.29], [-2.25, 2.41, 42.51], [5.72, 6.93, 41.91], [4.07, 6.17, 41.4], [2.22, 10.02, 41.01], [-1.0, 0.87, 40.43], [-0.34, 10.94, 40.06], [3.18, 9.95, 39.47], [3.82, 8.17, 39.48], [-7.04, 6.33, 39.38], [4.79, 5.43, 38.77], [-0.97, 2.96, 38.29], [7.28, 6.38, 37.9], [-3.59, 3.9, 37.42], [-1.98, 2.94, 36.8], [5.02, 7.46, 36.78], [5.68, 5.67, 36.75], [1.52, 11.03, 36.13], [-0.39, 2.23, 35.65], [6.7, 5.66, 35.27], [-2.87, 3.19, 34.79], [3.19, 8.54, 34.17], [3.85, 6.75, 34.14], [0.63, 11.28, 34.12], [2.24, 10.31, 33.5], [-0.96, 1.52, 33.01], [-0.39, 11.27, 32.64], [4.07, 8.79, 32.15], [5.68, 7.83, 31.53], [5.02, 6.04, 31.51], [-1.98, 10.56, 31.48], [-1.04, 3.28, 30.86], [-0.41, 0.8, 30.35], [-0.96, 10.56, 29.98], [4.8, 8.09, 29.45], [0.62, 0.87, 28.9], [-6.38, 5.36, 28.87], [-1.93, 3.57, 28.84], [-0.32, 2.62, 28.2], [6.84, 6.43, 27.58], [-2.89, 3.58, 27.27], [4.17, 7.47, 26.66], [5.78, 6.67, 26.15], [5.23, 4.79, 26.01], [3.12, 9.34, 26.23], [-0.74, 1.84, 25.44], [3.51, 9.28, 24.48], [-0.94, 4.62, 43.7], [-3.39, 5.62, 42.7], [-1.84, 4.35, 42.29], [2.85, 2.41, 42.51], [-4.49, 6.93, 41.91], [-6.15, 6.17, 41.4], [-0.34, 3.7, 41.01], [-3.56, 7.18, 40.43], [-2.9, 4.62, 40.06], [0.63, 3.63, 39.47], [1.27, 1.85, 39.48], [-1.93, 6.33, 39.38], [-5.43, 5.43, 38.77], [-3.53, 9.28, 38.29], [-2.94, 6.38, 37.9], [1.52, 3.9, 37.42], [3.13, 2.94, 36.8], [-5.2, 7.46, 36.78], [-4.53, 5.67, 36.75], [-1.04, 4.71, 36.13], [-2.94, 8.55, 35.65], [-3.52, 5.66, 35.27], [2.24, 3.19, 34.79], [0.64, 2.22, 34.17], [-6.37, 6.75, 34.14], [-1.92, 4.96, 34.12], [-0.31, 3.99, 33.5], [-3.51, 7.84, 33.01], [-2.94, 4.95, 32.64], [1.52, 2.48, 32.15], [-4.53, 7.83, 31.53], [-5.2, 6.04, 31.51], [-4.53, 4.24, 31.48], [-3.59, 9.6, 30.86], [-2.95, 7.13, 30.38], [-3.53, 4.23, 29.98], [-5.43, 8.09, 29.5], [-1.93, 7.16, 28.92], [-1.27, 5.35, 28.86], [3.24, 3.6, 28.9], [-2.84, 8.95, 28.23], [-3.44, 6.42, 27.68], [2.23, 3.59, 27.38], [-6.11, 7.43, 26.88], [-4.53, 6.68, 26.28], [-5.1, 4.83, 26.17], [0.71, 3.02, 26.2], [-3.36, 8.15, 25.64], [1.75, 2.9, 24.76], [4.17, 4.62, 43.7], [1.72, 5.62, 42.7], [3.27, 4.35, 42.29], [0.3, 8.73, 42.51], [0.62, 6.93, 41.91], [-1.04, 6.17, 41.4], [-2.89, 10.02, 41.01], [1.55, 7.18, 40.43], [2.21, 4.62, 40.06], [-1.92, 9.95, 39.47], [-1.28, 8.17, 39.48], [3.17, 6.33, 39.38], [-0.32, 5.43, 38.77], [1.58, 9.28, 38.29], [2.17, 6.38, 37.9], [-1.03, 10.22, 37.42], [0.58, 9.26, 36.8], [-0.09, 7.46, 36.78], [0.57, 5.67, 36.75], [4.07, 4.71, 36.13], [2.17, 8.55, 35.65], [1.59, 5.66, 35.27], [-0.31, 9.51, 34.79], [-1.92, 8.54, 34.17], [-1.26, 6.75, 34.14], [3.19, 4.96, 34.12], [4.8, 3.99, 33.5], [1.59, 7.84, 33.01], [2.17, 4.95, 32.64], [-1.03, 8.79, 32.15], [0.58, 7.83, 31.53], [-0.09, 6.04, 31.51], [0.57, 4.24, 31.48], [1.52, 9.6, 30.86], [2.19, 7.12, 30.37], [1.61, 4.25, 30.0], [-0.3, 8.08, 29.51], [3.16, 7.16, 28.89], [3.91, 5.36, 28.85], [0.65, 9.91, 28.91], [2.27, 8.94, 28.25], [1.75, 6.37, 27.66], [-0.31, 9.89, 27.33], [-1.05, 7.41, 26.92], [0.52, 6.63, 26.34], [0.02, 4.76, 26.11], [-1.86, 9.32, 26.21], [1.54, 8.21, 25.79], [-1.04, 9.07, 24.63]], "relaxed_positions_A": [[-2.87, 6.11, 6.7], [-0.96, 11.07, 7.09], [-0.96, 8.66, 7.15], [4.79, 4.01, 8.33], [-2.87, 7.93, 8.49], [6.7, 6.15, 9.11], [-0.96, 9.32, 10.12], [4.79, 4.8, 10.59], [-2.87, 7.24, 10.86], [-0.96, 11.72, 11.89], [-0.96, 7.83, 12.19], [-2.87, 9.65, 12.67], [-2.87, 6.49, 13.71], [-0.96, 10.99, 14.19], [-0.96, 8.56, 14.49], [4.79, 4.08, 15.53], [-2.87, 7.97, 15.83], [6.7, 6.15, 16.31], [-0.96, 9.31, 17.36], [4.79, 4.81, 17.84], [-2.87, 7.24, 18.14], [-0.96, 11.7, 19.14], [-0.94, 7.83, 19.5], [-2.83, 9.61, 19.96], [-2.79, 6.57, 21.03], [-1.01, 10.97, 21.42], [-0.86, 8.55, 21.86], [4.76, 4.04, 22.75], [-2.83, 8.05, 23.17], [5.98, 6.36, 24.35], [-6.7, 6.11, 6.7], [2.88, 4.75, 7.09], [-4.79, 8.66, 7.15], [0.96, 4.01, 8.33], [0.96, 1.61, 8.49], [2.87, 6.15, 9.11], [2.87, 3.0, 10.12], [0.96, 4.8, 10.59], [0.96, 0.93, 10.86], [2.87, 5.4, 11.89], [-4.79, 7.83, 12.19], [0.96, 3.33, 12.67], [-6.7, 6.49, 13.71], [2.87, 4.67, 14.19], [-4.79, 8.56, 14.49], [0.96, 4.08, 15.53], [0.96, 1.65, 15.83], [2.87, 6.15, 16.31], [2.87, 2.99, 17.36], [0.96, 4.81, 17.84], [0.96, 0.92, 18.14], [2.86, 5.35, 19.25], [-4.79, 7.89, 19.46], [0.91, 3.3, 19.87], [-6.73, 6.51, 20.87], [2.77, 4.72, 21.67], [-4.83, 8.33, 21.9], [0.81, 3.83, 22.64], [0.84, 1.44, 23.09], [2.88, 6.65, 23.11], [0.97, 6.11, 6.7], [-4.79, 4.75, 7.09], [2.87, 8.66, 7.15], [0.96, 10.33, 8.33], [0.96, 7.93, 8.49], [-4.79, 6.15, 9.11], [2.87, 9.32, 10.12], [0.96, 11.12, 10.59], [0.96, 7.24, 10.86], [-4.79, 5.4, 11.89], [2.87, 7.83, 12.19], [0.96, 9.65, 12.67], [0.96, 6.49, 13.71], [-4.79, 4.67, 14.19], [2.87, 8.56, 14.49], [0.96, 10.4, 15.53], [0.96, 7.97, 15.83], [-4.79, 6.15, 16.31], [2.87, 9.31, 17.36], [0.96, 11.12, 17.84], [0.96, 7.24, 18.14], [-4.76, 5.44, 19.17], [2.85, 7.82, 19.5], [0.91, 9.69, 19.96], [0.88, 6.54, 20.99], [-4.72, 4.86, 21.47], [2.84, 8.87, 21.68], [0.97, 11.0, 22.91], [1.14, 8.39, 23.3], [-4.56, 6.45, 24.37], [4.8, 6.11, 6.7], [-0.96, 4.75, 7.09], [-0.96, 2.34, 7.15], [-2.87, 4.01, 8.33], [4.79, 7.93, 8.49], [-0.96, 6.15, 9.11], [-0.96, 3.0, 10.12], [-2.87, 4.8, 10.59], [4.79, 7.24, 10.86], [-0.96, 5.4, 11.89], [-0.96, 1.51, 12.19], [-2.87, 3.33, 12.67], [4.79, 6.49, 13.71], [-0.96, 4.67, 14.19], [-0.96, 2.24, 14.49], [-2.87, 4.08, 15.53], [4.79, 7.97, 15.83], [-0.96, 6.15, 16.31], [-0.96, 2.99, 17.36], [-2.87, 4.81, 17.84], [4.79, 7.24, 18.14], [-0.96, 5.42, 19.11], [-0.95, 1.47, 19.41], [-2.81, 3.31, 19.98], [4.86, 6.51, 20.9], [-0.89, 4.63, 21.32], [-0.92, 2.12, 21.72], [-2.72, 4.3, 22.7], [4.75, 8.11, 22.83], [0.5, 6.42, 24.51], [1.6, 10.95, 43.73], [-0.85, 11.94, 42.72], [0.7, 10.68, 42.32], [-2.27, 2.42, 42.54], [5.71, 6.94, 41.94], [4.05, 6.17, 41.43], [2.2, 10.03, 41.04], [-1.02, 0.87, 40.46], [-0.36, 10.95, 40.09], [3.17, 9.95, 39.5], [3.81, 8.17, 39.51], [-7.06, 6.33, 39.4], [4.77, 5.43, 38.8], [-0.99, 2.97, 38.32], [7.26, 6.38, 37.93], [-3.6, 3.9, 37.45], [-2.0, 2.94, 36.83], [5.0, 7.47, 36.8], [5.67, 5.67, 36.78], [1.5, 11.03, 36.16], [-0.4, 2.24, 35.67], [6.69, 5.67, 35.3], [-2.88, 3.19, 34.82], [3.17, 8.55, 34.2], [3.84, 6.76, 34.17], [0.62, 11.28, 34.14], [2.23, 10.32, 33.53], [-0.98, 1.53, 33.04], [-0.4, 11.27, 32.66], [4.06, 8.8, 32.18], [5.67, 7.83, 31.56], [5.0, 6.04, 31.54], [-2.0, 10.57, 31.51], [-1.05, 3.29, 30.89], [-0.43, 0.81, 30.39], [-0.98, 10.57, 30.03], [4.79, 8.1, 29.51], [0.61, 0.83, 28.93], [-6.38, 5.35, 28.94], [-1.93, 3.55, 28.87], [-0.33, 2.62, 28.26], [6.84, 6.41, 27.63], [-2.9, 3.59, 27.33], [4.14, 7.46, 26.81], [5.73, 6.67, 26.22], [5.2, 4.79, 26.08], [3.1, 9.33, 26.24], [-0.82, 1.88, 25.56], [3.65, 9.23, 24.57], [-0.95, 4.63, 43.73], [-3.41, 5.63, 42.72], [-1.86, 4.36, 42.32], [2.84, 2.42, 42.54], [-4.51, 6.94, 41.94], [-6.17, 6.17, 41.43], [-0.35, 3.71, 41.04], [-3.57, 7.19, 40.46], [-2.91, 4.63, 40.09], [0.61, 3.63, 39.5], [1.25, 1.85, 39.51], [-1.95, 6.33, 39.4], [-5.44, 5.43, 38.8], [-3.54, 9.29, 38.32], [-2.96, 6.38, 37.93], [1.5, 3.9, 37.45], [3.11, 2.94, 36.83], [-5.21, 7.47, 36.8], [-4.55, 5.67, 36.78], [-1.05, 4.71, 36.16], [-2.96, 8.55, 35.67], [-3.53, 5.67, 35.3], [2.23, 3.19, 34.82], [0.62, 2.23, 34.2], [-6.38, 6.76, 34.17], [-1.94, 4.96, 34.14], [-0.33, 4.0, 33.53], [-3.53, 7.84, 33.04], [-2.96, 4.96, 32.66], [1.5, 2.48, 32.18], [-4.55, 7.83, 31.56], [-5.21, 6.04, 31.54], [-4.55, 4.25, 31.51], [-3.61, 9.61, 30.89], [-2.98, 7.14, 30.4], [-3.54, 4.25, 30.03], [-5.44, 8.09, 29.55], [-1.96, 7.14, 28.93], [-1.27, 5.35, 28.92], [3.23, 3.58, 28.91], [-2.86, 8.95, 28.27], [-3.41, 6.42, 27.68], [2.21, 3.59, 27.42], [-6.13, 7.43, 26.96], [-4.55, 6.69, 26.29], [-5.1, 4.83, 26.21], [0.66, 2.99, 26.22], [-3.37, 8.17, 25.66], [1.74, 2.79, 24.84], [4.15, 4.63, 43.73], [1.7, 5.63, 42.72], [3.25, 4.36, 42.32], [0.28, 8.74, 42.54], [0.6, 6.94, 41.94], [-1.06, 6.17, 41.43], [-2.91, 10.03, 41.04], [1.53, 7.19, 40.46], [2.19, 4.63, 40.09], [-1.94, 9.95, 39.5], [-1.3, 8.17, 39.51], [3.16, 6.33, 39.4], [-0.34, 5.43, 38.8], [1.57, 9.29, 38.32], [2.15, 6.38, 37.93], [-1.05, 10.22, 37.45], [0.56, 9.26, 36.83], [-0.1, 7.47, 36.8], [0.56, 5.67, 36.78], [4.06, 4.71, 36.16], [2.15, 8.55, 35.67], [1.58, 5.67, 35.3], [-0.33, 9.51, 34.82], [-1.93, 8.55, 34.2], [-1.27, 6.76, 34.17], [3.17, 4.96, 34.14], [4.78, 4.0, 33.53], [1.58, 7.84, 33.04], [2.15, 4.96, 32.66], [-1.05, 8.8, 32.18], [0.56, 7.83, 31.56], [-0.1, 6.04, 31.54], [0.56, 4.25, 31.51], [1.5, 9.61, 30.89], [2.16, 7.13, 30.39], [1.59, 4.26, 30.04], [-0.32, 8.09, 29.55], [3.16, 7.13, 28.9], [3.9, 5.35, 28.92], [0.64, 9.88, 28.91], [2.24, 8.94, 28.3], [1.78, 6.37, 27.67], [-0.33, 9.89, 27.37], [-1.04, 7.42, 26.96], [0.53, 6.64, 26.34], [0.03, 4.77, 26.14], [-1.88, 9.31, 26.2], [1.52, 8.24, 25.79], [-1.01, 9.05, 24.66]], "largest_force_eV_per_A": 0.058}, "notes_on_the_results": {"warnings": ["The joined cell has rearranged, moving an atom of H in SrH₂ by 1.7 Å, and another search could end elsewhere.", "The crystals have begun to react or mix, and the values include that. These atoms have lost at least half of their shortest bonds to their own crystal, and are bonded to the other: 1 H of SrH₂ (from Sr to Nb)."]}, "run_times": ["structure search with the learned potential PET-MAD and D3 (267 atoms): 634 s on 16 vCPUs (AMD EPYC).", "r²SCAN+rVV10 potentials and edges of a bulk crystal in our DFT code, 2 runs (12 to 14 atoms): 6 to 8 s each on 16 vCPUs (Intel Xeon).", "HSE06 band edges of a bulk crystal in our DFT code, 2 runs (12 to 14 atoms): 5 to 19 s each on 16 vCPUs (AMD EPYC, Intel Xeon).", "r²SCAN+rVV10 relaxation of a slab in our DFT code, 3 runs (120 to 267 atoms): 74 to 616 s each on 16 vCPUs (AMD EPYC).", "r²SCAN+rVV10 single point of a slab in our DFT code, 3 runs (120 to 267 atoms): 26 to 159 s each on 16 vCPUs (AMD EPYC)."]}